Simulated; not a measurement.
{"material": "P6₃mc AlN(10-10) on R-3m CaGa₂As₂(10-14)", "family": "junctions of semiconductors and insulators", "design": {"substrate": "CaGa2As2", "film": "AlN", "fit": 1}, "method": "One abrupt interface between two stoichiometric slabs in vacuum, at 0 K, with the film strained to the substrate. Indices are on the axes of each space group's standard setting. Each crystal was relaxed beforehand in r²SCAN+rVV10 in VASP. The learned potential PET-MAD ranked its faces and endings, and with D3 chose the arrangement, and but for magnetic metals and some other magnets set the film's thinning and inner displacements and each slab's far face, which DFT holds as they are. r²SCAN+rVV10 in our DFT code (PAW, 480 eV, dipole correction) relaxed up to 6 Å on each side of the interface, and the same atoms of each slab alone, for up to three pairs of endings. The values are those of the pair with the highest work of separation less the cost of its two cuts, which is the potential's less what the bare slabs gain in DFT. Band edges are those of the unstrained bulk crystals in HSE06, plus any spin–orbit shift from r²SCAN in VASP, lined up by the atoms' potentials in each slab's middle, and followed to the interface along any field there.", "check_against_measurements": {"summary": "The valence offsets were compared with published measurements on 103 pairs, whatever face was measured, and the conduction offsets on 40, many of them derived from measured gaps. They were 0.91 and 0.93 eV off (root mean square). Half of the valence offsets were within 0.38 eV, but 19 missed by over 1 eV, and the worst by 3.9 eV. Sorted afterwards, those with a face that is said to be made neutral by a partly filled plane, or with a warning of a field, did no better than predicting no change, and those with a gap of over 6 eV were about 1.2 eV off. The work and the dipole are unchecked. About a fifth of the library was added after this comparison: most of its magnets, ordered alloys and semimetals, every crystal of over 24 atoms, and those with Pr, Nd or a noble gas.", "properties": {"valence offset": {"bar": "missed, with a mean error in a change of 0.92 eV, against a bar of 0.35 and 1.76 for predicting no change", "least_change_taken_as_resolved": "0.95 eV"}, "conduction offset": {"bar": "missed, with a mean error in a change of 0.70 eV, against a bar of 0.35 and 1.42 for predicting no change", "least_change_taken_as_resolved": "0.95 eV"}}}, "known_limit": "Our DFT code often warns that a k-mesh, which is shifted off Γ, lacks the crystal's symmetry. For 107 bulk crystals with that warning, the HSE06 gaps were within 0.1 eV of VASP's. Its effect on the slabs is untested.", "warnings": ["Nothing tests how far the two crystals would react in time, or whether this interface could be grown. Other faces, endings or oxygen contents can give very different values."], "substrate": {"formula": "CaGa2As2", "space_group": "R-3m", "lattice_lengths_A": [3.976, 3.976, 24.89], "face": "(10-14)", "cells_in_the_ending": 1, "outer_planes_before_relaxing": "Ga, CaAs₂ at 0.6 Å, Ga at 1.2 Å", "on_the_relaxed_bare_face": "each element's outermost atom lies at a depth of 0.0 Å for As, 0.1 Å for Ga and 0.2 Å for Ca", "hse06_gap_eV": 0.4, "r2scan_rvv10_gap_without_spin_orbit_coupling_eV": 0.18, "spin_orbit_coupling_included": true, "bare_ionisation_energy_eV": 3.22, "bare_electron_affinity_eV": 2.82}, "film": {"formula": "AlN", "space_group": "P6_3mc", "lattice_lengths_A": [3.102, 3.102, 4.972], "face": "(10-10)", "cells_in_the_ending": 1, "outer_planes_before_relaxing": "AlN, AlN at 0.9 Å, AlN at 2.7 Å", "on_the_relaxed_bare_face": "each element's outermost atom lies at a depth of 0.0 Å for N and 0.2 Å for Al", "note": "The lattice lengths are the unstrained crystal's, and the bare levels the strained film's.", "hse06_gap_eV": 5.64, "r2scan_rvv10_gap_without_spin_orbit_coupling_eV": 4.88, "spin_orbit_coupling_included": false, "bare_ionisation_energy_eV": 6.83, "bare_electron_affinity_eV": 1.19}, "fit": "5 cells of AlN(10-10) on 2 of CaGa₂As₂(10-14), with [2-423] along [1-210], in 75.4 Å² and 220 atoms; the film is strained by +0.4% and −2.5% in the plane and +0.8% along its normal", "values": {"valence_offset_eV": -3.4, "conduction_offset_eV": 1.84, "work_of_separation_J_per_m2": 1.19, "shortest_distance_across_A": 2.0, "interface_dipole_eV": 0.21, "alignment": "straddling (type I), with the lower conduction edge in CaGa₂As₂ and the higher valence edge in CaGa₂As₂"}, "standard_errors": {}, "definitions": {"valence_offset_eV": "The film's valence edge less the substrate's.", "conduction_offset_eV": "The film's conduction edge less the substrate's.", "work_of_separation_J_per_m2": "The energy to part the interface into two relaxed slabs, with the film still strained.", "shortest_distance_across_A": "The shortest distance between an atom of the substrate and one of the film.", "interface_dipole_eV": "How far joining raises the film's levels against the substrate's, from where a common vacuum level puts them."}, "search": ["the learned potential PET-MAD, with D3's dispersion, relaxed 32 placings, and has a work of separation of 1.25 J/m² for this one", "CaGa₂As₂ ends, before relaxing and in one cell of its face, in Ga, CaAs₂ at 0.6 Å, Ga at 1.2 Å", "AlN ends, before relaxing and in one cell of its face, in AlN, AlN at 0.9 Å, AlN at 2.7 Å"], "other_endings": [], "bonding": "shortest distance across 2.00 Å (N–Ga, the film's atom first); contacts within 1.17 times their covalent radii and 0.7 Å of both atoms' shortest: N–Ga 2.7 per nm² at 2.00–2.14 Å, N–Ca 2.7 per nm² at 2.42–2.68 Å, Al–As 4.0 per nm² at 2.54–2.79 Å, Al–Ga 2.7 per nm² at 2.67–2.69 Å, Al–Ca 1.3 per nm² at 3.02 Å", "structure": {"cell_A": [[-7.952, 0.0, 0.0], [-3.976, -9.482, 0.0], [0.0, 0.0, 56.0]], "symbols": "Ga As Ca As Ga Ga As Ca As Ga Ga As Ca As Ga Ga As Ca As Ga Ga As Ca As Ga Ga As Ca As Ga Ga As Ca As Ga Ga As Ca As Ga Ga As Ca As Ga Ga As Ca As Ga Ga As Ca As Ga Ga As Ca As Ga Ga As Ca As Ga Ga As Ca As Ga Ga As Ca As Ga Ga As Ca As Ga Al N Al N Al N Al N Al N Al N Al N Al N Al N Al N Al N Al N Al N Al N Al N Al N Al N Al N Al N Al N Al N Al N Al N Al N Al N Al N Al N Al N Al N Al N Al N Al N Al N Al N Al N Al N Al N Al N Al N Al N Al N Al N Al N Al N Al N Al N Al N Al N Al N Al N Al N Al N Al N Al N Al N Al N Al N Al N Al N Al N Al N Al N Al N Al N Al N Al N Al N Al N Al N Al N", "substrate_atoms": 80, "positions_from_the_learned_potential_A": [[-5.96, -5.89, 7.61], [-7.95, -4.43, 7.59], [-5.97, -2.2, 7.75], [-7.95, -0.08, 7.71], [-5.97, -8.24, 8.28], [-3.97, -4.21, 10.17], [-5.96, -2.77, 10.66], [-7.95, -0.52, 10.7], [-5.96, -7.79, 10.81], [-7.95, -6.35, 11.32], [-5.96, -2.54, 13.16], [-7.95, -1.09, 13.67], [-5.96, -8.34, 13.74], [-3.98, -6.1, 13.82], [-5.96, -4.66, 14.33], [-3.98, -0.87, 16.17], [-5.96, -8.9, 16.68], [-7.95, -6.67, 16.76], [-5.96, -4.44, 16.83], [-7.95, -2.99, 17.34], [-5.96, -8.68, 19.18], [-7.95, -7.24, 19.69], [-5.96, -5.0, 19.77], [-3.98, -2.77, 19.84], [-5.96, -1.32, 20.35], [-3.98, -7.02, 22.19], [-5.96, -5.57, 22.7], [-7.95, -3.33, 22.78], [-5.96, -1.1, 22.86], [-7.95, -9.14, 23.37], [-5.96, -5.3, 25.2], [-7.94, -3.96, 25.88], [-5.96, -1.6, 25.77], [-4.03, -8.96, 25.85], [-5.88, -7.39, 26.42], [-4.09, -3.43, 27.98], [-5.91, -1.98, 28.62], [-7.78, -9.24, 28.82], [-5.87, -7.07, 28.95], [-8.24, -6.1, 29.51], [-9.94, -5.89, 7.61], [-3.98, -4.43, 7.59], [-1.99, -2.2, 7.75], [-3.98, -0.08, 7.71], [-9.94, -8.24, 8.28], [-7.95, -4.21, 10.17], [-1.99, -2.77, 10.66], [-3.98, -0.52, 10.7], [-9.94, -7.79, 10.81], [-3.98, -6.35, 11.32], [-1.99, -2.54, 13.16], [-3.98, -1.09, 13.67], [-9.94, -8.34, 13.74], [-7.95, -6.1, 13.82], [-1.99, -4.66, 14.33], [-7.95, -0.87, 16.17], [-9.94, -8.9, 16.68], [-3.98, -6.67, 16.76], [-1.99, -4.44, 16.83], [-3.98, -2.99, 17.34], [-9.94, -8.68, 19.18], [-3.98, -7.24, 19.69], [-9.94, -5.0, 19.77], [-7.95, -2.77, 19.84], [-1.99, -1.32, 20.35], [-7.95, -7.02, 22.19], [-9.94, -5.57, 22.7], [-3.98, -3.33, 22.78], [-1.99, -1.1, 22.86], [-3.98, -9.14, 23.37], [-9.93, -5.36, 25.23], [-3.96, -3.87, 25.58], [-1.98, -1.7, 25.86], [-7.9, -8.85, 25.87], [-10.02, -7.55, 26.28], [-7.88, -3.61, 28.44], [-2.08, -2.31, 28.78], [-0.18, -0.23, 29.11], [-10.2, -7.32, 28.72], [-3.8, -5.38, 29.25], [-9.97, -5.42, 48.2], [-8.84, -4.1, 48.41], [-1.72, -2.7, 47.61], [-8.44, -1.26, 47.53], [-3.28, -4.56, 45.7], [-2.07, -3.13, 45.74], [-2.9, -1.74, 44.83], [-1.68, -0.29, 44.82], [-10.05, -5.52, 43.03], [-8.83, -4.08, 43.04], [-1.7, -2.67, 42.12], [-8.43, -1.23, 42.11], [-3.29, -4.57, 40.33], [-2.07, -3.13, 40.33], [-2.9, -1.73, 39.41], [-1.67, -0.29, 39.41], [-10.05, -5.52, 37.62], [-8.83, -4.08, 37.63], [-1.7, -2.67, 36.71], [-8.43, -1.23, 36.7], [-3.28, -4.58, 34.93], [-2.06, -3.15, 34.93], [-2.87, -1.75, 34.05], [-1.68, -0.29, 33.99], [-10.04, -5.47, 32.18], [-8.87, -4.02, 32.18], [-1.66, -2.55, 31.28], [-8.4, -1.18, 31.28], [-5.2, -9.22, 48.2], [-4.07, -7.89, 48.41], [-4.9, -6.49, 47.61], [-3.67, -5.05, 47.53], [-6.46, -8.36, 45.7], [-5.25, -6.92, 45.74], [-6.08, -5.53, 44.83], [-4.86, -4.09, 44.82], [-5.28, -9.31, 43.03], [-4.06, -7.87, 43.04], [-4.88, -6.47, 42.12], [-3.66, -5.03, 42.11], [-6.47, -8.36, 40.33], [-5.25, -6.92, 40.33], [-6.08, -5.52, 39.41], [-4.86, -4.08, 39.41], [-5.28, -9.31, 37.62], [-4.06, -7.87, 37.63], [-4.88, -6.47, 36.71], [-3.66, -5.03, 36.7], [-6.47, -8.37, 34.93], [-5.25, -6.94, 34.91], [-6.06, -5.51, 34.04], [-4.83, -4.1, 34.01], [-5.3, -9.34, 32.18], [-4.05, -7.9, 32.17], [-4.93, -6.51, 31.37], [-3.69, -5.13, 31.23], [-4.4, -3.53, 48.2], [-3.27, -2.2, 48.41], [-4.1, -0.8, 47.61], [-6.85, -8.85, 47.53], [-5.67, -2.67, 45.7], [-4.46, -1.23, 45.74], [-9.26, -9.32, 44.83], [-8.04, -7.88, 44.82], [-4.49, -3.62, 43.03], [-3.27, -2.18, 43.04], [-4.09, -0.78, 42.12], [-6.84, -8.82, 42.11], [-5.68, -2.68, 40.33], [-4.46, -1.23, 40.33], [-9.26, -9.31, 39.41], [-8.04, -7.87, 39.41], [-4.49, -3.62, 37.62], [-3.27, -2.18, 37.63], [-4.09, -0.78, 36.71], [-6.84, -8.82, 36.7], [-5.68, -2.69, 34.91], [-4.46, -1.24, 34.9], [-9.27, -9.3, 34.06], [-8.04, -7.88, 34.02], [-4.5, -3.69, 32.18], [-3.25, -2.28, 32.24], [-4.08, -0.8, 31.66], [-6.93, -8.93, 31.33], [-7.58, -7.32, 48.2], [-6.45, -5.99, 48.41], [-7.28, -4.59, 47.61], [-6.06, -3.16, 47.53], [-8.85, -6.46, 45.7], [-7.64, -5.03, 45.74], [-8.47, -3.63, 44.83], [-7.24, -2.19, 44.82], [-7.67, -7.42, 43.03], [-6.45, -5.97, 43.04], [-7.27, -4.57, 42.12], [-6.05, -3.13, 42.11], [-8.86, -6.47, 40.33], [-7.64, -5.03, 40.33], [-8.46, -3.62, 39.41], [-7.24, -2.18, 39.41], [-7.67, -7.42, 37.62], [-6.45, -5.97, 37.63], [-7.27, -4.57, 36.71], [-6.05, -3.13, 36.7], [-8.86, -6.46, 34.92], [-7.64, -5.02, 34.9], [-8.45, -3.59, 34.01], [-7.24, -2.16, 34.01], [-7.62, -7.47, 32.24], [-6.45, -6.01, 32.24], [-7.23, -4.49, 31.46], [-6.06, -3.16, 31.46], [-6.79, -1.63, 48.2], [-5.66, -0.3, 48.41], [-10.46, -8.39, 47.61], [-9.24, -6.95, 47.53], [-8.05, -0.77, 45.7], [-10.82, -8.82, 45.74], [-3.7, -7.43, 44.83], [-10.42, -5.98, 44.82], [-6.87, -1.73, 43.03], [-5.65, -0.29, 43.04], [-10.45, -8.36, 42.12], [-9.23, -6.92, 42.11], [-8.06, -0.78, 40.33], [-10.82, -8.82, 40.33], [-3.69, -7.42, 39.41], [-10.42, -5.98, 39.41], [-6.87, -1.73, 37.62], [-5.65, -0.29, 37.63], [-10.45, -8.36, 36.71], [-9.23, -6.92, 36.7], [-8.07, -0.78, 34.92], [-10.84, -8.81, 34.92], [-3.69, -7.41, 34.01], [-10.42, -5.97, 33.96], [-6.89, -1.73, 32.18], [-5.7, -0.24, 32.22], [-10.32, -8.2, 31.39], [-9.09, -6.82, 31.35]], "relaxed_positions_A": [[-5.96, -5.89, 7.61], [-7.95, -4.43, 7.59], [-5.97, -2.2, 7.75], [-7.95, -0.08, 7.71], [-5.97, -8.24, 8.28], [-3.97, -4.21, 10.17], [-5.96, -2.77, 10.66], [-7.95, -0.52, 10.7], [-5.96, -7.79, 10.81], [-7.95, -6.35, 11.32], [-5.96, -2.54, 13.16], [-7.95, -1.09, 13.67], [-5.96, -8.34, 13.74], [-3.98, -6.1, 13.82], [-5.96, -4.66, 14.33], [-3.98, -0.87, 16.17], [-5.96, -8.9, 16.68], [-7.95, -6.67, 16.76], [-5.96, -4.44, 16.83], [-7.95, -2.99, 17.34], [-5.96, -8.68, 19.18], [-7.95, -7.24, 19.69], [-5.96, -5.0, 19.77], [-3.98, -2.77, 19.84], [-5.96, -1.32, 20.35], [-3.98, -7.02, 22.19], [-5.96, -5.57, 22.7], [-7.95, -3.33, 22.78], [-5.96, -1.1, 22.86], [-7.95, -9.14, 23.37], [-5.96, -5.31, 25.19], [-7.93, -3.96, 25.89], [-5.94, -1.61, 25.78], [-4.03, -8.98, 25.86], [-5.87, -7.39, 26.39], [-4.04, -3.46, 27.98], [-5.83, -1.99, 28.68], [-7.74, -9.21, 28.8], [-5.85, -7.03, 28.96], [-8.26, -6.11, 29.57], [-9.94, -5.89, 7.61], [-3.98, -4.43, 7.59], [-1.99, -2.2, 7.75], [-3.98, -0.08, 7.71], [-9.94, -8.24, 8.28], [-7.95, -4.21, 10.17], [-1.99, -2.77, 10.66], [-3.98, -0.52, 10.7], [-9.94, -7.79, 10.81], [-3.98, -6.35, 11.32], [-1.99, -2.54, 13.16], [-3.98, -1.09, 13.67], [-9.94, -8.34, 13.74], [-7.95, -6.1, 13.82], [-1.99, -4.66, 14.33], [-7.95, -0.87, 16.17], [-9.94, -8.9, 16.68], [-3.98, -6.67, 16.76], [-1.99, -4.44, 16.83], [-3.98, -2.99, 17.34], [-9.94, -8.68, 19.18], [-3.98, -7.24, 19.69], [-9.94, -5.0, 19.77], [-7.95, -2.77, 19.84], [-1.99, -1.32, 20.35], [-7.95, -7.02, 22.19], [-9.94, -5.57, 22.7], [-3.98, -3.33, 22.78], [-1.99, -1.1, 22.86], [-3.98, -9.14, 23.37], [-9.92, -5.37, 25.23], [-3.96, -3.88, 25.59], [-1.98, -1.71, 25.84], [-7.89, -8.86, 25.88], [-10.02, -7.56, 26.28], [-7.82, -3.61, 28.44], [-2.04, -2.31, 28.78], [-0.14, -0.23, 29.09], [-10.2, -7.33, 28.75], [-3.78, -5.39, 29.28], [-9.98, -5.43, 48.23], [-8.86, -4.1, 48.44], [-1.73, -2.7, 47.64], [-8.46, -1.27, 47.56], [-3.3, -4.57, 45.73], [-2.09, -3.14, 45.77], [-2.92, -1.74, 44.86], [-1.69, -0.3, 44.85], [-10.07, -5.52, 43.06], [-8.85, -4.08, 43.07], [-1.72, -2.68, 42.15], [-8.45, -1.24, 42.14], [-3.31, -4.58, 40.36], [-2.09, -3.13, 40.36], [-2.91, -1.73, 39.45], [-1.69, -0.29, 39.44], [-10.07, -5.52, 37.65], [-8.85, -4.08, 37.66], [-1.72, -2.68, 36.74], [-8.45, -1.24, 36.73], [-3.3, -4.58, 34.95], [-2.08, -3.14, 34.96], [-2.9, -1.75, 34.05], [-1.7, -0.29, 34.01], [-10.06, -5.47, 32.21], [-8.89, -4.01, 32.21], [-1.68, -2.55, 31.28], [-8.41, -1.18, 31.29], [-5.21, -9.22, 48.23], [-4.08, -7.89, 48.44], [-4.91, -6.49, 47.64], [-3.69, -5.06, 47.56], [-6.48, -8.36, 45.73], [-5.27, -6.93, 45.77], [-6.1, -5.53, 44.86], [-4.87, -4.09, 44.85], [-5.3, -9.32, 43.06], [-4.08, -7.88, 43.07], [-4.9, -6.47, 42.15], [-3.68, -5.03, 42.14], [-6.49, -8.37, 40.36], [-5.27, -6.93, 40.36], [-6.09, -5.52, 39.45], [-4.87, -4.08, 39.44], [-5.3, -9.32, 37.65], [-4.08, -7.88, 37.66], [-4.9, -6.47, 36.74], [-3.68, -5.03, 36.73], [-6.49, -8.38, 34.95], [-5.27, -6.94, 34.95], [-6.08, -5.52, 34.06], [-4.85, -4.11, 34.03], [-5.33, -9.35, 32.18], [-4.07, -7.9, 32.2], [-4.95, -6.52, 31.39], [-3.71, -5.14, 31.26], [-4.42, -3.53, 48.23], [-3.29, -2.2, 48.44], [-4.12, -0.8, 47.64], [-6.87, -8.85, 47.56], [-5.68, -2.67, 45.73], [-4.47, -1.24, 45.77], [-9.28, -9.33, 44.86], [-8.05, -7.88, 44.85], [-4.5, -3.63, 43.06], [-3.28, -2.19, 43.07], [-4.1, -0.78, 42.15], [-6.86, -8.82, 42.14], [-5.69, -2.68, 40.36], [-4.47, -1.24, 40.36], [-9.27, -9.32, 39.45], [-8.05, -7.88, 39.44], [-4.5, -3.63, 37.65], [-3.28, -2.19, 37.66], [-4.1, -0.78, 36.74], [-6.86, -8.82, 36.73], [-5.7, -2.7, 34.92], [-4.47, -1.25, 34.94], [-9.29, -9.31, 34.07], [-8.06, -7.89, 34.06], [-4.52, -3.7, 32.18], [-3.27, -2.28, 32.25], [-4.13, -0.84, 31.58], [-6.97, -8.95, 31.35], [-7.6, -7.33, 48.23], [-6.47, -6.0, 48.44], [-7.3, -4.6, 47.64], [-6.07, -3.16, 47.56], [-8.86, -6.46, 45.73], [-7.65, -5.03, 45.77], [-8.48, -3.64, 44.86], [-7.26, -2.19, 44.85], [-7.68, -7.42, 43.06], [-6.46, -5.98, 43.07], [-7.28, -4.58, 42.15], [-6.06, -3.14, 42.14], [-8.87, -6.47, 40.36], [-7.65, -5.03, 40.36], [-8.48, -3.63, 39.45], [-7.26, -2.19, 39.44], [-7.68, -7.42, 37.65], [-6.46, -5.98, 37.66], [-7.28, -4.58, 36.74], [-6.06, -3.14, 36.73], [-8.88, -6.47, 34.94], [-7.66, -5.02, 34.94], [-8.47, -3.59, 34.03], [-7.26, -2.16, 34.04], [-7.65, -7.49, 32.26], [-6.47, -6.02, 32.27], [-7.25, -4.5, 31.48], [-6.09, -3.17, 31.5], [-6.8, -1.64, 48.23], [-5.67, -0.31, 48.44], [-10.48, -8.39, 47.64], [-9.26, -6.96, 47.56], [-8.07, -0.77, 45.73], [-10.83, -8.82, 45.77], [-3.71, -7.43, 44.86], [-10.44, -5.99, 44.85], [-6.89, -1.73, 43.06], [-5.67, -0.29, 43.07], [-10.47, -8.37, 42.15], [-9.24, -6.93, 42.14], [-8.08, -0.78, 40.36], [-10.84, -8.82, 40.36], [-3.71, -7.42, 39.45], [-10.44, -5.98, 39.44], [-6.89, -1.73, 37.65], [-5.67, -0.29, 37.66], [-10.47, -8.37, 36.74], [-9.24, -6.93, 36.73], [-8.09, -0.78, 34.94], [-10.85, -8.81, 34.95], [-3.71, -7.42, 34.03], [-10.44, -5.98, 34.0], [-6.92, -1.73, 32.2], [-5.72, -0.25, 32.25], [-10.35, -8.21, 31.39], [-9.12, -6.82, 31.39]], "largest_force_eV_per_A": 0.047}, "run_times": ["structure search with the learned potential PET-MAD and D3 (220 atoms): 420 s on 16 vCPUs (AMD EPYC).", "r²SCAN+rVV10 potentials and edges of a bulk crystal in our DFT code, 2 runs (4 to 5 atoms): 4 to 6 s each on 16 vCPUs (AMD EPYC).", "HSE06 band edges of a bulk crystal in our DFT code, 2 runs (4 to 5 atoms): 8 to 18 s each on 16 vCPUs (AMD EPYC, Intel Xeon).", "r²SCAN+rVV10 relaxation of a slab in our DFT code, 3 runs (80 to 220 atoms): 65 to 886 s each on 16 vCPUs (AMD EPYC, Intel Xeon).", "r²SCAN+rVV10 single point of a slab in our DFT code, 3 runs (80 to 220 atoms): 51 to 620 s each on 16 vCPUs (AMD EPYC, Intel Xeon)."]}